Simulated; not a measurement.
{"reaction": "NbBr5 + HN(CH3)2 → Nb(N(CH3)2)Br4 + HBr", "what": "Protolysis in the gas: the N(CH3)2 of HN(CH3)2 takes the place of Br on Nb, and that leaves with its H.", "about": "One reaction of two uncharged molecules in the gas. The first is a precursor for atomic layer or chemical vapour deposition, a fragment of one or the product of its earlier exchanges, and the other a co-reactant, etchant, by-product or radical that it may meet. Such reactions run where doses overlap, and are only analogues of those on a surface. The reaction was listed by rule, so the same pair may react faster in another way, and its molecules may never have been made. Each is taken as a monomer, though some, such as BH3 and many of Al's, dimerise. Formulas show which atoms are joined, and no multiple bonds.", "method": {"program": "PySCF 2.15.1, in Gaussian basis sets with density fitting. Elements beyond Kr have scalar-relativistic core potentials, and lighter ones no relativity.", "search": "The learned potential OrbMol-v2 searched each molecule's shapes, conformers and spins. It sought the path from random guesses with the bonds half made, and by drawing the free molecules together, and followed each saddle down on both sides. Isomers of one complex are taken to interconvert freely.", "structures": "The lowest few forms of each molecule and the lowest path's saddles were relaxed in ωB97X-D3(BJ), in def2-TZVP with def2-SVP on C and H. So were that path's intermediates, and the reactants' complex and the deepest one where the potential binds them by over 34 kJ/mol, in one whole spin. That functional also gave the harmonic vibrations (by finite differences), the dipoles, the Mayer bond orders and the Hirshfeld charges, whose free atoms are spherical, spin-restricted Hartree–Fock ones.", "energies": "Single points on those structures in def2-TZVPD, with no counterpoise correction. ωB97M-V is the main method, and each molecule has the spin that is lowest in it. Open shells are unrestricted, and so is a singlet saddle, pair's complex or molecule with a partly filled d shell, where ωB97X-D3(BJ) finds that lower. Those states were tested for stability only in that functional, from which the others start. The d⁰ molecules of Cr, Ru and Os were tested too, unless a doubt says otherwise, but are taken as open shells only where all four functionals prefer that by 8 kJ/mol or more, since exact exchange favours it. Other singlet molecules are restricted and untested. r²SCAN has no exact exchange, and usually puts barriers too low. Spin–orbit coupling is left out, but for the levels of free O, OH and halogen atoms, which are from separate first-order PBE0 runs in our DFT code.", "thermal_terms": "Ideal gases at 1 bar, of rigid rotors with unscaled harmonic vibrations, each in one conformer. The entropy of modes under about 100 cm⁻¹ is damped by Grimme's formula. All the methods share these terms."}, "known_errors": ["Against measurements on small molecules, ωB97M-V missed three of our five marks. Its reaction enthalpies are off by 7 kJ/mol on average (8%) in 27 cases with no transition metal, which passed, and by 20 (24%) in 14 with one, which missed. Its 16 rates of abstraction are off threefold on average, which passed. Its 12 other rates are off twentyfold, and their changes between like cases by 106%, which missed. The worst are its only two of transition metals: Ti(NMe2)4 with NH3 is ten million times too slow, for no known reason, and Fe(CO)4 with H2, which changes spin, 20,000 times too fast. Its 20 activation energies are off by 7 kJ/mol (42%), which missed. In that order CCSD(T), which lacks that Ti case, is off by 6%, 16%, elevenfold, eightfold and 21%. Four more cases have no calculated rate. Nearly all the rates are of silanes and germanes, and none is of Mo, W, Ru, Rh or Ir, nor of an exchange between centres, a silylation, an addition to an oxo or a transfer of O.", "In 47 random cases with a rate, most of them small, a separate search from other random starts gave one over ten times higher in 1 (2%), by 300,000 times, and over ten times lower in 2.", "DFT refines only the potential's lowest saddle for a stage, unless that fails. "], "molecules": {"NbBr5": {"spin": "singlet", "reacting_bonds": ["Nb–Br 2.45 Å, order 1.16"], "charges_e": ["Nb +0.61"], "dipole_D": 0.01, "symmetry_number": 6}, "HN(CH3)2": {"spin": "singlet", "reacting_bonds": ["H–N 1.01 Å, order 0.98"], "dipole_D": 1.07, "symmetry_number": 1}, "Nb(N(CH3)2)Br4": {"spin": "singlet", "reacting_bonds": ["Nb–N 1.88 Å, order 1.31"], "charges_e": ["Nb +0.67"], "dipole_D": 5.04, "symmetry_number": 2}, "HBr": {"spin": "singlet", "reacting_bonds": ["H–Br 1.42 Å, order 0.99"], "dipole_D": 0.95, "symmetry_number": 1}}, "reaction_enthalpy_at_298_K_kJ_mol": {"ωB97M-V": -15.4, "PW6B95-D3(BJ)": -1.6, "PBE0-D3(BJ)": -4.3, "r²SCAN-D4": -2.8, "range": "13.8 kJ/mol, of values near zero", "signs": "too near zero to tell"}, "of_which_zero_point_kJ_mol": -13.2, "reaction_entropy_at_298_K_J_mol_K": -7.3, "ωB97M-V_reaction_free_energy_at_1_bar_kJ_mol": {"100 °C": -12.4, "200 °C": -11.4, "300 °C": -10.6, "400 °C": -9.9}, "paths": [{"whole_spin": "singlet", "tries": 64, "path": "The lowest found, which DFT didn't confirm whole, so it has no rate. A lower one may exist.", "stages": [{"no_way_in": "The potential has a fall into the products' complex, but in ωB97X-D3(BJ) that starts 212 kJ/mol above the free reactants in their lowest states, so it says nothing of their barrier."}], "lowest_complexes_found": [{"what": "the reactants' complex", "enthalpy_over_the_free_reactants_at_298_K_kJ_mol": {"ωB97M-V": -117.2, "PW6B95-D3(BJ)": -113.8, "PBE0-D3(BJ)": -110.2, "r²SCAN-D4": -105.0, "range": "12.2 kJ/mol, 11% of their mean size", "signs": "agree"}, "entropy_at_298_K_J_mol_K": -179.8, "parting": ["Nb–Br 2.49 Å, order 1.12", "H–N 1.02 Å, order 0.93"], "forming": ["Nb–N 2.40 Å, order 0.40", "H–Br 2.78 Å, order 0.00"], "charge_on_the_first_reactants_atoms_e": -0.17}]}], "run_times": ["search over shapes, conformers and spins, with the learned potential OrbMol-v2, 4 runs (2 to 14 atoms): 14 to 48 s each on 4 vCPUs (AMD EPYC).", "ωB97X-D3(BJ) relaxations and vibrations, and single points in four functionals, in PySCF (6 atoms): 955 s on 8 vCPUs (AMD EPYC).", "ωB97X-D3(BJ) relaxations and vibrations, and single points in four functionals, in PySCF, 2 runs (2 to 10 atoms): 10 to 95 s each on 4 vCPUs (AMD EPYC).", "ωB97X-D3(BJ) relaxations and vibrations, and single points in four functionals, in PySCF (14 atoms): 3,050 s on 16 vCPUs (Intel Xeon).", "search for a reaction's path, with the learned potential OrbMol-v2 (16 atoms): 410 s on 16 vCPUs (AMD EPYC).", "ωB97X-D3(BJ) single points along a path, in PySCF (16 atoms): 1,255 s on 16 vCPUs (AMD EPYC).", "ωB97X-D3(BJ) relaxation of a complex, its vibrations, and single points in four functionals, in PySCF (16 atoms): 2,516 s on 16 vCPUs (AMD EPYC)."]}